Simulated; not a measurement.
{"material": "F-43m BAs(110) on P4₂/nmc ZrO₂(001)", "family": "junctions of semiconductors and insulators", "design": {"substrate": "ZrO2 P4_2/nmc", "film": "BAs", "fit": 1}, "method": "One abrupt interface between two stoichiometric slabs in vacuum, at 0 K, with the film strained to the substrate. Indices are on the axes of each space group's standard setting. Each crystal was relaxed beforehand in r²SCAN+rVV10 in VASP. The learned potential PET-MAD ranked its faces and endings, and with D3 chose the arrangement, and but for magnetic metals and some other magnets set the film's thinning and inner displacements and each slab's far face, which DFT holds as they are. r²SCAN+rVV10 in our DFT code (PAW, 480 eV, dipole correction) relaxed up to 6 Å on each side of the interface, and the same atoms of each slab alone, for up to three pairs of endings. The values are those of the pair with the highest work of separation less the cost of its two cuts, which is the potential's less what the bare slabs gain in DFT. Band edges are those of the unstrained bulk crystals in HSE06, plus any spin–orbit shift from r²SCAN in VASP, lined up by the atoms' potentials in each slab's middle, and followed to the interface along any field there.", "check_against_measurements": {"summary": "The valence offsets were compared with published measurements on 103 pairs, whatever face was measured, and the conduction offsets on 40, many of them derived from measured gaps. They were 0.91 and 0.93 eV off (root mean square). Half of the valence offsets were within 0.38 eV, but 19 missed by over 1 eV, and the worst by 3.9 eV. Sorted afterwards, those with a face that is said to be made neutral by a partly filled plane, or with a warning of a field, did no better than predicting no change, and those with a gap of over 6 eV were about 1.2 eV off. The work and the dipole are unchecked. About a fifth of the library was added after this comparison: most of its magnets, ordered alloys and semimetals, every crystal of over 24 atoms, and those with Pr, Nd or a noble gas.", "properties": {"valence offset": {"bar": "missed, with a mean error in a change of 0.92 eV, against a bar of 0.35 and 1.76 for predicting no change", "least_change_taken_as_resolved": "0.95 eV"}, "conduction offset": {"bar": "missed, with a mean error in a change of 0.70 eV, against a bar of 0.35 and 1.42 for predicting no change", "least_change_taken_as_resolved": "0.95 eV"}}}, "known_limit": "Our DFT code often warns that a k-mesh, which is shifted off Γ, lacks the crystal's symmetry. For 107 bulk crystals with that warning, the HSE06 gaps were within 0.1 eV of VASP's. Its effect on the slabs is untested.", "warnings": ["Nothing tests how far the two crystals would react in time, or whether this interface could be grown. Other faces, endings or oxygen contents can give very different values."], "caution": "Some of these results are doubtful; see the notes after them.", "substrate": {"formula": "ZrO2", "space_group": "P4_2/nmc", "lattice_lengths_A": [3.596, 3.596, 5.201], "face": "(001)", "cells_in_the_ending": 1, "outer_planes_before_relaxing": "O, Zr at 1.0 Å, O at 2.1 Å, O at 2.6 Å", "on_the_relaxed_bare_face": "each element's outermost atom lies at a depth of 0.0 Å for O and 0.9 Å for Zr", "hse06_gap_eV": 5.69, "r2scan_rvv10_gap_without_spin_orbit_coupling_eV": 4.58, "spin_orbit_coupling_included": true, "bare_ionisation_energy_eV": 8.88, "bare_electron_affinity_eV": 3.19}, "film": {"formula": "BAs", "space_group": "F-43m", "lattice_lengths_A": [4.78, 4.78, 4.78], "face": "(110)", "cells_in_the_ending": 1, "outer_planes_before_relaxing": "BAs, BAs at 1.7 Å", "on_the_relaxed_bare_face": "each element's outermost atom lies at a depth of 0.0 Å for As and 0.6 Å for B", "note": "The lattice lengths are the unstrained crystal's, and the bare levels the strained film's.", "hse06_gap_eV": 1.75, "r2scan_rvv10_gap_without_spin_orbit_coupling_eV": 1.34, "spin_orbit_coupling_included": true, "bare_ionisation_energy_eV": 5.29, "bare_electron_affinity_eV": 3.54}, "fit": "5 cells of BAs(110) on 6 of ZrO₂(001), with [1-11] along [120], in 77.6 Å² and 266 atoms; the film is strained by +0.9% and −4.9% in the plane and +0.2% along its normal", "values": {"valence_offset_eV": 4.63, "conduction_offset_eV": 0.69, "work_of_separation_J_per_m2": 1.28, "shortest_distance_across_A": 1.44, "interface_dipole_eV": 1.04, "alignment": "staggered (type II), with the lower conduction edge in ZrO₂ and the higher valence edge in BAs"}, "standard_errors": {}, "definitions": {"valence_offset_eV": "The film's valence edge less the substrate's.", "conduction_offset_eV": "The film's conduction edge less the substrate's.", "work_of_separation_J_per_m2": "The energy to part the interface into two relaxed slabs, with the film still strained.", "shortest_distance_across_A": "The shortest distance between an atom of the substrate and one of the film.", "interface_dipole_eV": "How far joining raises the film's levels against the substrate's, from where a common vacuum level puts them."}, "search": ["the learned potential PET-MAD, with D3's dispersion, relaxed 32 placings, and has a work of separation of 1.54 J/m² for this one", "ZrO₂ ends, before relaxing and in one cell of its face, in O, Zr at 1.0 Å, O at 2.1 Å, O at 2.6 Å", "BAs ends, before relaxing and in one cell of its face, in BAs, BAs at 1.7 Å"], "other_endings": [], "bonding": "shortest distance across 1.44 Å (B–O, the film's atom first); contacts within 1.17 times their covalent radii and 0.7 Å of both atoms' shortest: B–O 5.2 per nm² at 1.44–1.49 Å, As–O 1.3 per nm² at 1.86 Å, B–Zr 1.3 per nm² at 2.36 Å, As–Zr 6.4 per nm² at 2.73–3.18 Å", "structure": {"cell_A": [[3.596, 7.192, 0.0], [-7.192, 7.192, 0.0], [0.0, 0.0, 56.0]], "symbols": "O Zr O O Zr O O Zr O O Zr O O Zr O O Zr O O Zr O O Zr O O Zr O O Zr O O Zr O O Zr O O Zr O O Zr O O Zr O O Zr O O Zr O O Zr O O Zr O O Zr O O Zr O O Zr O O Zr O O Zr O O Zr O O Zr O O Zr O O Zr O O Zr O O Zr O O Zr O O Zr O O Zr O O Zr O O Zr O O Zr O O Zr O O Zr O O Zr O O Zr O O Zr O O Zr O B As B As B As B As B As B As B As B As B As B As B As B As B As B As B As B As B As B As B As B As B As B As B As B As B As B As B As B As B As B As B As B As B As B As B As B As B As B As B As B As B As B As B As B As B As B As B As B As B As B As B As B As B As B As B As B As B As B As B As B As B As B As B As B As B As B As B As B As B As B As", "substrate_atoms": 126, "positions_from_the_learned_potential_A": [[-1.82, 3.6, 7.43], [-1.81, 5.4, 8.37], [-3.61, 5.4, 9.31], [-1.81, 3.6, 10.04], [-0.02, 10.79, 11.01], [-3.6, 5.4, 12.02], [-1.8, 3.6, 12.62], [-1.8, 5.39, 13.63], [-3.6, 5.39, 14.67], [-1.8, 3.6, 15.19], [-3.6, 3.6, 16.23], [-3.6, 5.39, 17.27], [-1.8, 3.6, 17.79], [-1.8, 5.39, 18.83], [-3.61, 5.4, 19.96], [-1.81, 3.61, 20.42], [-3.57, 3.67, 21.49], [-3.37, 5.46, 22.56], [-1.73, 3.51, 23.05], [-1.53, 5.38, 23.83], [-2.87, 6.56, 25.09], [-1.82, 7.2, 7.43], [-1.81, 9.0, 8.37], [-3.61, 9.0, 9.31], [-1.81, 7.2, 10.04], [-3.61, 7.19, 11.01], [-3.6, 8.99, 12.02], [-1.8, 7.19, 12.62], [-1.8, 8.99, 13.63], [-3.6, 8.99, 14.67], [-1.8, 7.19, 15.19], [-3.6, 7.19, 16.23], [-3.6, 8.99, 17.27], [-1.8, 7.19, 17.79], [-1.8, 8.99, 18.83], [-3.59, 8.99, 19.98], [-1.81, 7.2, 20.38], [-3.58, 7.27, 21.49], [-3.45, 9.16, 22.73], [-1.66, 7.27, 22.92], [-1.61, 9.01, 23.95], [-4.77, 10.71, 25.14], [-1.82, 10.8, 7.43], [-1.81, 12.59, 8.37], [-3.61, 12.6, 9.31], [-1.81, 10.8, 10.04], [-3.61, 10.79, 11.01], [-3.6, 12.59, 12.02], [-1.8, 10.79, 12.62], [-1.8, 12.59, 13.63], [-3.6, 12.59, 14.67], [-1.8, 10.79, 15.19], [-3.6, 10.79, 16.23], [-3.6, 12.59, 17.27], [-1.8, 10.79, 17.79], [-1.8, 12.59, 18.83], [-3.58, 12.57, 19.89], [-1.78, 10.76, 20.54], [-3.67, 10.82, 21.37], [-3.49, 12.56, 22.41], [-1.38, 10.89, 23.36], [-4.84, 5.56, 24.3], [-3.07, 12.86, 24.88], [-5.41, 7.2, 7.43], [-5.41, 9.0, 8.37], [-0.02, 1.81, 9.31], [-5.41, 7.2, 10.04], [3.58, 7.19, 11.01], [-0.01, 1.8, 12.02], [-5.4, 7.19, 12.62], [-5.39, 8.99, 13.63], [0.0, 1.8, 14.67], [-5.39, 7.19, 15.19], [0.0, 0.0, 16.23], [0.0, 1.8, 17.27], [-5.39, 7.19, 17.79], [-5.39, 8.99, 18.83], [-0.0, 1.8, 19.92], [-5.38, 7.22, 20.48], [3.57, 7.15, 21.41], [0.07, 1.75, 22.52], [-5.12, 7.28, 23.13], [-5.49, 9.16, 23.88], [-0.12, 2.31, 25.04], [1.78, 3.6, 7.43], [1.78, 5.4, 8.37], [-0.02, 5.4, 9.31], [1.78, 3.6, 10.04], [-0.02, 3.6, 11.01], [-0.01, 5.4, 12.02], [1.8, 3.6, 12.62], [1.8, 5.39, 13.63], [0.0, 5.39, 14.67], [-5.39, 10.79, 15.19], [0.0, 3.6, 16.23], [0.0, 5.39, 17.27], [-5.39, 10.79, 17.79], [1.8, 5.39, 18.83], [0.0, 5.39, 19.87], [1.79, 3.59, 20.3], [0.02, 3.59, 21.37], [-0.15, 5.4, 22.33], [1.75, 3.71, 22.79], [2.34, 5.35, 24.13], [0.23, 5.27, 24.92], [1.78, 7.2, 7.43], [1.78, 9.0, 8.37], [-0.02, 9.0, 9.31], [1.78, 7.2, 10.04], [-0.02, 7.19, 11.01], [-0.01, 8.99, 12.02], [1.8, 7.19, 12.62], [1.8, 8.99, 13.63], [0.0, 8.99, 14.67], [1.8, 7.19, 15.19], [0.0, 7.19, 16.23], [0.0, 8.99, 17.27], [1.8, 7.19, 17.79], [1.8, 8.99, 18.83], [0.0, 8.98, 19.92], [1.82, 7.17, 20.4], [-0.03, 7.22, 21.37], [0.1, 8.99, 22.55], [1.88, 7.12, 23.01], [1.79, 8.87, 24.01], [0.07, 8.31, 25.15], [-3.96, 12.96, 48.02], [-2.06, 12.75, 48.57], [-0.14, 1.71, 46.73], [2.56, 7.1, 46.71], [-4.09, 13.21, 45.0], [-2.1, 12.83, 45.02], [-1.58, 11.78, 43.33], [2.57, 7.08, 43.33], [-4.09, 13.22, 41.63], [-2.1, 12.84, 41.63], [-1.58, 11.78, 39.94], [2.57, 7.08, 39.94], [-4.09, 13.22, 38.25], [-2.1, 12.84, 38.25], [-0.14, 1.71, 36.55], [2.57, 7.08, 36.55], [-4.09, 13.22, 34.86], [-2.1, 12.84, 34.86], [-1.58, 11.78, 33.17], [2.57, 7.08, 33.17], [-4.09, 13.22, 31.47], [-2.1, 12.84, 31.47], [-1.59, 11.76, 29.8], [2.58, 7.08, 29.77], [-4.11, 13.21, 28.05], [-2.1, 12.8, 28.08], [-1.43, 11.61, 26.6], [2.43, 7.12, 26.38], [-2.52, 2.89, 48.02], [-0.62, 2.69, 48.57], [-2.29, 6.02, 46.73], [-3.19, 4.22, 46.71], [-2.65, 3.15, 45.0], [-0.66, 2.76, 45.02], [-0.14, 1.71, 43.33], [-3.18, 4.21, 43.33], [-2.65, 3.15, 41.63], [-0.66, 2.77, 41.63], [-0.14, 1.71, 39.94], [-3.18, 4.21, 39.94], [-2.65, 3.15, 38.25], [-0.66, 2.77, 38.25], [-2.29, 6.03, 36.55], [-3.18, 4.21, 36.55], [-2.65, 3.15, 34.86], [-0.66, 2.77, 34.86], [-0.14, 1.71, 33.17], [-3.18, 4.21, 33.17], [-2.65, 3.15, 31.47], [-0.66, 2.77, 31.47], [-0.13, 1.71, 29.77], [-3.18, 4.22, 29.79], [-2.61, 3.15, 28.13], [-0.63, 2.76, 28.06], [-0.03, 1.67, 26.37], [-3.06, 4.07, 26.33], [-4.68, 7.21, 48.02], [-2.78, 7.0, 48.57], [-4.45, 10.34, 46.73], [-5.35, 8.54, 46.71], [-4.81, 7.46, 45.0], [-2.82, 7.08, 45.02], [-2.29, 6.03, 43.33], [-5.34, 8.52, 43.33], [-4.81, 7.46, 41.63], [-2.82, 7.08, 41.63], [-2.29, 6.03, 39.94], [-5.34, 8.52, 39.94], [-4.81, 7.46, 38.25], [-2.82, 7.08, 38.25], [-4.45, 10.34, 36.55], [-5.34, 8.52, 36.55], [-4.81, 7.46, 34.86], [-2.82, 7.08, 34.86], [-2.29, 6.03, 33.17], [-5.34, 8.52, 33.17], [-4.81, 7.46, 31.47], [-2.82, 7.08, 31.47], [-2.28, 6.01, 29.8], [-5.34, 8.51, 29.79], [-4.79, 7.39, 28.17], [-2.81, 7.06, 28.14], [-2.4, 6.01, 26.37], [-5.25, 8.32, 26.47], [0.35, 4.33, 48.02], [-4.94, 11.32, 48.57], [0.58, 7.46, 46.73], [-0.31, 5.66, 46.71], [0.23, 4.58, 45.0], [-4.98, 11.39, 45.02], [-4.45, 10.34, 43.33], [-0.31, 5.64, 43.33], [0.22, 4.59, 41.63], [-4.98, 11.4, 41.63], [-4.45, 10.34, 39.94], [-0.31, 5.64, 39.94], [0.22, 4.59, 38.25], [-4.98, 11.4, 38.25], [0.58, 7.46, 36.55], [-0.31, 5.64, 36.55], [0.22, 4.59, 34.86], [-4.98, 11.4, 34.86], [-4.45, 10.34, 33.17], [-0.31, 5.64, 33.17], [0.22, 4.59, 31.47], [-4.98, 11.4, 31.47], [-4.47, 10.35, 29.78], [-0.3, 5.65, 29.8], [0.23, 4.59, 28.1], [-4.98, 11.39, 28.07], [-4.43, 10.22, 26.45], [-0.34, 5.84, 26.58], [-1.81, 8.65, 48.02], [0.1, 8.44, 48.57], [-1.57, 11.78, 46.73], [-2.47, 9.98, 46.71], [-1.93, 8.9, 45.0], [0.06, 8.52, 45.02], [0.58, 7.46, 43.33], [-2.46, 9.96, 43.33], [-1.94, 8.9, 41.63], [0.05, 8.52, 41.63], [0.58, 7.46, 39.94], [-2.46, 9.96, 39.94], [-1.94, 8.9, 38.25], [0.05, 8.52, 38.25], [-1.58, 11.78, 36.55], [-2.46, 9.96, 36.55], [-1.94, 8.9, 34.86], [0.05, 8.52, 34.86], [0.58, 7.46, 33.17], [-2.46, 9.96, 33.17], [-1.94, 8.9, 31.47], [0.05, 8.52, 31.47], [0.59, 7.47, 29.79], [-2.49, 9.96, 29.81], [-1.96, 8.89, 28.16], [0.01, 8.6, 28.18], [0.47, 7.68, 26.45], [-2.42, 9.89, 26.44]], "relaxed_positions_A": [[-1.82, 3.6, 7.43], [-1.81, 5.4, 8.37], [-3.61, 5.4, 9.31], [-1.81, 3.6, 10.04], [-0.02, 10.79, 11.01], [-3.6, 5.4, 12.02], [-1.8, 3.6, 12.62], [-1.8, 5.39, 13.63], [-3.6, 5.39, 14.67], [-1.8, 3.6, 15.19], [-3.6, 3.6, 16.23], [-3.6, 5.39, 17.27], [-1.8, 3.6, 17.79], [-1.8, 5.39, 18.83], [-3.61, 5.38, 19.9], [-1.82, 3.59, 20.39], [-3.57, 3.68, 21.49], [-3.37, 5.47, 22.52], [-1.73, 3.53, 23.03], [-1.55, 5.39, 23.89], [-2.92, 6.52, 25.1], [-1.82, 7.2, 7.43], [-1.81, 9.0, 8.37], [-3.61, 9.0, 9.31], [-1.81, 7.2, 10.04], [-3.61, 7.19, 11.01], [-3.6, 8.99, 12.02], [-1.8, 7.19, 12.62], [-1.8, 8.99, 13.63], [-3.6, 8.99, 14.67], [-1.8, 7.19, 15.19], [-3.6, 7.19, 16.23], [-3.6, 8.99, 17.27], [-1.8, 7.19, 17.79], [-1.8, 8.99, 18.83], [-3.6, 9.0, 19.93], [-1.82, 7.21, 20.38], [-3.58, 7.28, 21.53], [-3.44, 9.14, 22.68], [-1.65, 7.27, 22.94], [-1.65, 9.03, 23.96], [-4.75, 10.71, 25.12], [-1.82, 10.8, 7.43], [-1.81, 12.59, 8.37], [-3.61, 12.6, 9.31], [-1.81, 10.8, 10.04], [-3.61, 10.79, 11.01], [-3.6, 12.59, 12.02], [-1.8, 10.79, 12.62], [-1.8, 12.59, 13.63], [-3.6, 12.59, 14.67], [-1.8, 10.79, 15.19], [-3.6, 10.79, 16.23], [-3.6, 12.59, 17.27], [-1.8, 10.79, 17.79], [-1.8, 12.59, 18.83], [-3.58, 12.56, 19.83], [-1.78, 10.77, 20.5], [-3.67, 10.81, 21.37], [-3.58, 12.55, 22.33], [-1.44, 10.89, 23.27], [-4.89, 5.53, 24.31], [-3.16, 12.95, 24.76], [-5.41, 7.2, 7.43], [-5.41, 9.0, 8.37], [-0.02, 1.81, 9.31], [-5.41, 7.2, 10.04], [3.58, 7.19, 11.01], [-0.01, 1.8, 12.02], [-5.4, 7.19, 12.62], [-5.39, 8.99, 13.63], [0.0, 1.8, 14.67], [-5.39, 7.19, 15.19], [0.0, 0.0, 16.23], [0.0, 1.8, 17.27], [-5.39, 7.19, 17.79], [-5.39, 8.99, 18.83], [0.0, 1.8, 19.87], [-5.37, 7.2, 20.43], [3.59, 7.16, 21.43], [0.02, 1.76, 22.49], [-5.18, 7.31, 23.06], [-5.55, 9.16, 23.89], [-0.15, 2.28, 25.04], [1.78, 3.6, 7.43], [1.78, 5.4, 8.37], [-0.02, 5.4, 9.31], [1.78, 3.6, 10.04], [-0.02, 3.6, 11.01], [-0.01, 5.4, 12.02], [1.8, 3.6, 12.62], [1.8, 5.39, 13.63], [0.0, 5.39, 14.67], [-5.39, 10.79, 15.19], [0.0, 3.6, 16.23], [0.0, 5.39, 17.27], [-5.39, 10.79, 17.79], [1.8, 5.39, 18.83], [-0.0, 5.4, 19.84], [1.78, 3.59, 20.29], [0.0, 3.6, 21.39], [-0.15, 5.4, 22.32], [1.73, 3.67, 22.76], [2.28, 5.36, 24.11], [0.23, 5.24, 24.92], [1.78, 7.2, 7.43], [1.78, 9.0, 8.37], [-0.02, 9.0, 9.31], [1.78, 7.2, 10.04], [-0.02, 7.19, 11.01], [-0.01, 8.99, 12.02], [1.8, 7.19, 12.62], [1.8, 8.99, 13.63], [0.0, 8.99, 14.67], [1.8, 7.19, 15.19], [0.0, 7.19, 16.23], [0.0, 8.99, 17.27], [1.8, 7.19, 17.79], [1.8, 8.99, 18.83], [0.0, 8.96, 19.88], [1.82, 7.18, 20.38], [-0.01, 7.22, 21.4], [0.09, 9.02, 22.52], [1.83, 7.14, 23.0], [1.75, 8.9, 24.0], [0.05, 8.31, 25.14], [-3.94, 12.94, 48.03], [-2.04, 12.74, 48.59], [-0.11, 1.69, 46.74], [2.59, 7.08, 46.72], [-4.06, 13.2, 45.02], [-2.07, 12.82, 45.03], [-1.55, 11.76, 43.34], [2.6, 7.07, 43.34], [-4.07, 13.2, 41.65], [-2.08, 12.82, 41.65], [-1.55, 11.76, 39.95], [2.6, 7.07, 39.95], [-4.07, 13.2, 38.26], [-2.08, 12.82, 38.26], [-0.11, 1.69, 36.57], [2.6, 7.07, 36.57], [-4.07, 13.2, 34.87], [-2.08, 12.82, 34.87], [-1.55, 11.76, 33.18], [2.6, 7.07, 33.18], [-4.07, 13.2, 31.49], [-2.08, 12.82, 31.49], [-1.57, 11.76, 29.8], [2.61, 7.06, 29.77], [-4.08, 13.2, 28.06], [-2.06, 12.77, 28.07], [-1.41, 11.72, 26.45], [2.43, 7.11, 26.38], [-2.5, 2.88, 48.03], [-0.6, 2.67, 48.59], [-2.27, 6.01, 46.74], [-3.16, 4.21, 46.72], [-2.63, 3.13, 45.02], [-0.64, 2.75, 45.03], [-0.11, 1.69, 43.34], [-3.16, 4.19, 43.34], [-2.63, 3.13, 41.65], [-0.64, 2.75, 41.65], [-0.11, 1.69, 39.95], [-3.16, 4.19, 39.95], [-2.63, 3.13, 38.26], [-0.64, 2.75, 38.26], [-2.27, 6.01, 36.57], [-3.16, 4.19, 36.57], [-2.63, 3.13, 34.87], [-0.64, 2.75, 34.87], [-0.11, 1.69, 33.18], [-3.16, 4.19, 33.18], [-2.63, 3.13, 31.49], [-0.64, 2.75, 31.49], [-0.09, 1.69, 29.78], [-3.16, 4.2, 29.79], [-2.57, 3.12, 28.14], [-0.61, 2.74, 28.07], [-0.02, 1.65, 26.37], [-3.04, 4.05, 26.36], [-4.66, 7.19, 48.03], [-2.75, 6.98, 48.59], [-4.42, 10.32, 46.74], [-5.32, 8.52, 46.72], [-4.78, 7.44, 45.02], [-2.79, 7.06, 45.03], [-2.27, 6.01, 43.34], [-5.31, 8.5, 43.34], [-4.79, 7.45, 41.65], [-2.8, 7.07, 41.65], [-2.27, 6.01, 39.95], [-5.31, 8.5, 39.95], [-4.79, 7.45, 38.26], [-2.8, 7.07, 38.26], [-4.43, 10.32, 36.57], [-5.31, 8.5, 36.57], [-4.79, 7.45, 34.87], [-2.8, 7.07, 34.87], [-2.27, 6.01, 33.18], [-5.31, 8.5, 33.18], [-4.79, 7.45, 31.49], [-2.8, 7.07, 31.49], [-2.26, 6.0, 29.81], [-5.31, 8.5, 29.81], [-4.77, 7.37, 28.18], [-2.79, 7.06, 28.13], [-2.4, 5.99, 26.36], [-5.23, 8.31, 26.47], [0.38, 4.31, 48.03], [-4.91, 11.3, 48.59], [0.61, 7.44, 46.74], [-0.29, 5.64, 46.72], [0.25, 4.57, 45.02], [-4.95, 11.38, 45.03], [-4.43, 10.32, 43.34], [-0.28, 5.63, 43.34], [0.25, 4.57, 41.65], [-4.95, 11.38, 41.65], [-4.43, 10.32, 39.95], [-0.28, 5.63, 39.95], [0.25, 4.57, 38.26], [-4.95, 11.38, 38.26], [0.61, 7.45, 36.57], [-0.28, 5.63, 36.57], [0.25, 4.57, 34.87], [-4.95, 11.38, 34.87], [-4.43, 10.32, 33.18], [-0.28, 5.63, 33.18], [0.25, 4.57, 31.49], [-4.95, 11.38, 31.49], [-4.45, 10.33, 29.79], [-0.28, 5.63, 29.81], [0.24, 4.58, 28.1], [-4.96, 11.38, 28.06], [-4.4, 10.22, 26.42], [-0.34, 5.85, 26.58], [-1.78, 8.63, 48.03], [0.12, 8.42, 48.59], [-1.55, 11.76, 46.74], [-2.44, 9.96, 46.72], [-1.91, 8.88, 45.02], [0.08, 8.5, 45.03], [0.61, 7.45, 43.34], [-2.44, 9.94, 43.34], [-1.91, 8.89, 41.65], [0.08, 8.5, 41.65], [0.61, 7.45, 39.95], [-2.44, 9.94, 39.95], [-1.91, 8.89, 38.26], [0.08, 8.5, 38.26], [-1.55, 11.76, 36.57], [-2.44, 9.94, 36.57], [-1.91, 8.89, 34.87], [0.08, 8.5, 34.87], [0.61, 7.45, 33.18], [-2.44, 9.94, 33.18], [-1.91, 8.89, 31.49], [0.08, 8.5, 31.49], [0.62, 7.44, 29.8], [-2.46, 9.95, 29.82], [-1.93, 8.9, 28.15], [0.04, 8.58, 28.19], [0.47, 7.68, 26.43], [-2.39, 9.93, 26.45]], "largest_force_eV_per_A": 0.079}, "notes_on_the_results": {"warnings": ["Alone, the slab of BAs has states deep in its gap, as a face that isn't fully reconstructed does. Its bare levels, the dipole and the work may therefore be far from a real surface's, and so may the line-up where the crystals hardly bond.", "The joined cell has rearranged, moving an atom of O in ZrO₂ by 2.1 Å, and another search could end elsewhere."]}, "run_times": ["structure search with the learned potential PET-MAD and D3 (266 atoms): 1,046 s on 16 vCPUs (AMD EPYC).", "r²SCAN+rVV10 potentials and edges of a bulk crystal in our DFT code, 2 runs (2 to 6 atoms): 4 s each on 16 vCPUs (AMD EPYC).", "HSE06 band edges of a bulk crystal in our DFT code, 2 runs (2 to 6 atoms): 6 to 8 s each on 16 vCPUs (AMD EPYC, Intel Xeon).", "r²SCAN+rVV10 relaxation of a slab in our DFT code, 3 runs (126 to 266 atoms): 61 to 599 s each on 16 vCPUs (AMD EPYC).", "r²SCAN+rVV10 single point of a slab in our DFT code, 3 runs (126 to 266 atoms): 62 to 347 s each on 16 vCPUs (AMD EPYC)."]}